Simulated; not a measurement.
{"formula": "ZrPtIn2", "space_group": "Cmcm", "property": "plasma frequency and Fermi velocity", "method": {"name": "r²SCAN", "program": "The DFT code and BoltzTraP2 26.3.1", "known_error": "In our tests on 28 metals, its plasma frequencies missed the measured ones by 13% in the median and were mostly too high, most of all in the magnets Fe and FeSn, at 1.7 and 2.6 times the measured."}, "notes": ["BoltzTraP2 interpolated the bands from 1540 irreducible k-points. The sums over the Fermi surface are at 300 K, without spin–orbit coupling. The plasma frequency is Drude's, unscreened. All electrons are taken to have one mean free path λ, which isn't calculated. Correlations that make electrons heavier are left out."], "structure": {"cell": {"a": 4.216, "b": 10.259, "c": 7.549}, "sites": [["Zr", "4c", 0, 0.0667, 0.25], ["Pt", "4c", 0, 0.7754, 0.25], ["In", "8f", 0, 0.3679, 0.0502]], "relaxed_in": "r²SCAN", "starting_structure": "a guess, made by putting other elements into a known structure and scaling its cell"}, "values": {"plasma_frequency_eV": 3.12, "rms_fermi_velocity_1e5_m_per_s": 4.96, "resistivity_times_mean_free_path_1e-16_ohm_m2": 27.7, "lowest_plasma_frequency_eV": 2.98, "highest_plasma_frequency_eV": 3.23, "resistivity_times_mean_free_path_along_best_axis_1e-16_ohm_m2": 24.8, "resistivity_times_mean_free_path_along_worst_axis_1e-16_ohm_m2": 33.6}, "ground_state": {"method": "r²SCAN", "program": "dft", "energy_above_hull_meV_per_atom": 123, "magnetic_order": "none"}, "notes_on_the_results": {"notes": ["The plasma frequency is 3.23 eV along b, 3.16 along c and 2.98 along a, with a root mean square of 3.12. On their own k-mesh, these sums have 0.31 states per eV and atom at the Fermi level.", "The resistivity times λ is 24.8 × 10⁻¹⁶ Ω m² along c, 26.2 along b and 33.6 along a, with a harmonic mean of 27.7."]}, "run_times": {"this_property": ["r²SCAN single point with band energies (8 atoms, 288 k-points, bands at 90 k-points): 34 s on 4 vCPUs (Intel Xeon).", "r²SCAN single point with band energies, 6 runs (8 atoms, 288 k-points): from 17 s (bands at 320 k-points) to 32 s (bands at 1,540 k-points) on 16 vCPUs (Intel Xeon), summing to 2.3 min.", "BoltzTraP2, band interpolation and Boltzmann transport, 4 runs (8 atoms): from 3 s (5 bands, 90 irreducible k-points) to 16 s (7 bands, 1,540 irreducible k-points) on 4 vCPUs (AMD EPYC), summing to 29 s.", "Together these used 41 vCPU-minutes."]}}